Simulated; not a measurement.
{"formula": "VPd6Ag5", "space_group": "Cmmm", "property": "Bader charges", "method": {"name": "r²SCAN, with Bader's analysis of the density", "program": "our DFT code", "known_error": "In our tests on over 100 crystals, our DFT code's and VASP's mean charges of an element differed by 0.01 e in the median, and by about 0.3 e at most, in perchlorates, where our DFT code's match a calculation with all the electrons."}, "notes": ["Sites are numbered by element in the order of the structure's list, and are given only where an element's atoms differ by 0.05 e or more.", "A Bader charge is not an oxidation state: in a salt it's usually smaller, and in an alloy it also counts how the atoms share the space.", "Our own script averages the atoms' charges, and gives any maximum of the density on a bond between two like atoms of a non-metal or metalloid to those atoms.", "The remaining notes are on the crystal's structure and ground state.", "r²SCAN can give a metal moments that are too large, or that the real one lacks, and can choose the wrong order."], "caution": "Some of these results are doubtful; see the notes after them.", "structure": {"cell": {"a": 4.063, "b": 12.19, "c": 7.646}, "sites": [["V", "2a", 0, 0, 0], ["Pd", "4l", 0, 0.5, 0.2334], ["Pd", "8n", 0, 0.1618, 0.2439], ["Ag", "2d", 0, 0, 0.5], ["Ag", "4i", 0, 0.3303, 0], ["Ag", "4j", 0, 0.3344, 0.5]], "relaxed_in": "r²SCAN", "starting_structure": "a guess, made by putting other elements into a known structure and scaling its cell"}, "values": {"mean_charges_e": null}, "ground_state": {"method": "r²SCAN", "program": "our DFT code", "energy_above_hull_meV_per_atom": 46, "magnetic_order": "antiferromagnetic", "kind_of_order_is_decided_in_this_method": false}, "notes_on_the_results": {"notes": ["A run for this analysis departs from the ground state's: a moment differs by 0.17 μB. So one of the two isn't converged, or they are in different states. For that reason its figures, which follow, don't count as the crystal's values.", "Bader charges, in e, as each element's mean: V +1.29, Pd −0.27 and Ag +0.06.", "Where an element's atoms differ, their charges by site are: Pd1 −0.32, Pd2 −0.24, Ag1 +0.11, Ag2 +0.00 and Ag3 +0.10.", "The atoms' regions have mean volumes, in Å³, of: V 10.4, Pd 16.7 and Ag 15.7.", "The remaining notes are on the crystal's structure and ground state.", "The magnetic order is undecided, since the states that were compared may fill their orbitals differently."]}, "run_times": {"this_property": ["Our DFT code, r²SCAN single point with Bader charges (24 atoms, 240 k-points, spin-polarised): 2.7 min on 16 vCPUs (Intel Xeon)."]}}